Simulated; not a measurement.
{"reaction": "TaCl5 + SiH(CH3)3 → TaHCl4 + SiCl(CH3)3", "what": "Exchange of ligands in the gas: Cl on Ta changes places with H on the Si of SiH(CH3)3.", "about": "One reaction of two uncharged molecules in the gas. The first is a precursor for atomic layer or chemical vapour deposition, a fragment of one or the product of its earlier exchanges, and the other a co-reactant, etchant, by-product or radical that it may meet. Such reactions run where doses overlap, and are only analogues of those on a surface. The reaction was listed by rule, so the same pair may react faster in another way, and its molecules may never have been made. Each is taken as a monomer, though some, such as BH3 and many of Al's, dimerise. Formulas show which atoms are joined, and no multiple bonds.", "method": {"program": "PySCF 2.15.1, in Gaussian basis sets with density fitting. Elements beyond Kr have scalar-relativistic core potentials, and lighter ones no relativity.", "search": "The learned potential OrbMol-v2 searched each molecule's shapes, conformers and spins. It sought the path from random guesses with the bonds half made, and by drawing the free molecules together, and followed each saddle down on both sides. Isomers of one complex are taken to interconvert freely.", "structures": "The lowest few forms of each molecule and the lowest path's saddles were relaxed in ωB97X-D3(BJ), in def2-TZVP with def2-SVP on C and H. So were that path's intermediates, and the reactants' complex and the deepest one where the potential binds them by over 34 kJ/mol, in one whole spin. That functional also gave the harmonic vibrations (by finite differences), the dipoles, the Mayer bond orders and the Hirshfeld charges, whose free atoms are spherical, spin-restricted Hartree–Fock ones.", "energies": "Single points on those structures in def2-TZVPD, with no counterpoise correction. ωB97M-V is the main method, and each molecule has the spin that is lowest in it. Open shells are unrestricted, and so is a singlet saddle, pair's complex or molecule with a partly filled d shell, where ωB97X-D3(BJ) finds that lower. Those states were tested for stability only in that functional, from which the others start. The d⁰ molecules of Cr, Ru and Os were tested too, unless a doubt says otherwise, but are taken as open shells only where all four functionals prefer that by 8 kJ/mol or more, since exact exchange favours it. Other singlet molecules are restricted and untested. r²SCAN has no exact exchange, and usually puts barriers too low. Spin–orbit coupling is left out, but for the levels of free O, OH and halogen atoms, which are from separate first-order PBE0 runs in our DFT code.", "CCSD(T)": "On restricted Hartree–Fock orbitals with a frozen core, in def2-TZVPP, plus MP2's change on going to def2-QZVPP. It isn't extrapolated to a complete basis. Transition metals' outer s and p shells, and the d shells of Ga to Br and In to I, are correlated in these valence bases with no counterpoise correction, which overbinds their saddles and complexes (by up to 26 kJ/mol, or 39%, in a few tests in MP2).", "thermal_terms": "Ideal gases at 1 bar, of rigid rotors with unscaled harmonic vibrations, each in one conformer. The entropy of modes under about 100 cm⁻¹ is damped by Grimme's formula. All the methods share these terms.", "rates": "Transition-state theory from the free reactants over each saddle, with Eckart's tunnelling. That is in series with their meeting, as hard spheres 5 Å across, and with the products' parting, by detailed balance with such a meeting (or for a single product, with its falling apart at kT/h). They're forward rates, in the limit of high pressure, with any complex in a steady state. An error of 10 kJ/mol changes one eightfold at 300 °C. The shared entropies' error can be tenfold too, and isn't in the spread."}, "known_errors": ["Against measurements on small molecules, ωB97M-V missed three of our five marks. Its reaction enthalpies are off by 7 kJ/mol on average (8%) in 27 cases with no transition metal, which passed, and by 20 (24%) in 14 with one, which missed. Its 16 rates of abstraction are off threefold on average, which passed. Its 12 other rates are off twentyfold, and their changes between like cases by 106%, which missed. The worst are its only two of transition metals: Ti(NMe2)4 with NH3 is ten million times too slow, for no known reason, and Fe(CO)4 with H2, which changes spin, 20,000 times too fast. Its 20 activation energies are off by 7 kJ/mol (42%), which missed. In that order CCSD(T), which lacks that Ti case, is off by 6%, 16%, elevenfold, eightfold and 21%. Four more cases have no calculated rate. Nearly all the rates are of silanes and germanes, and none is of Mo, W, Ru, Rh or Ir, nor of an exchange between centres, a silylation, an addition to an oxo or a transfer of O.", "In 47 random cases with a rate, most of them small, a separate search from other random starts gave one over ten times higher in 1 (2%), by 300,000 times, and over ten times lower in 2.", "DFT refines only the potential's lowest saddle for a stage, unless that fails. "], "molecules": {"TaCl5": {"spin": "singlet", "reacting_bonds": ["Ta–Cl 2.27 Å, order 1.22"], "charges_e": ["Ta +0.61"], "dipole_D": 0.0, "symmetry_number": 6}, "SiH(CH3)3": {"spin": "singlet", "reacting_bonds": ["Si–H 1.49 Å, order 0.94"], "charges_e": ["Si +0.36"], "dipole_D": 0.64, "symmetry_number": 3}, "TaHCl4": {"spin": "singlet", "reacting_bonds": ["Ta–H 1.73 Å, order 0.96"], "charges_e": ["Ta +0.58"], "dipole_D": 0.38, "symmetry_number": 2}, "SiCl(CH3)3": {"spin": "singlet", "reacting_bonds": ["Si–Cl 2.08 Å, order 1.09"], "charges_e": ["Si +0.39"], "dipole_D": 2.32, "symmetry_number": 3}}, "reaction_enthalpy_at_298_K_kJ_mol": {"ωB97M-V": 0.4, "PW6B95-D3(BJ)": 10.1, "PBE0-D3(BJ)": 6.3, "r²SCAN-D4": 11.9, "CCSD(T)": 7.6, "range": "11.5 kJ/mol, of values near zero", "signs": "too near zero to tell"}, "of_which_zero_point_kJ_mol": -0.1, "reaction_entropy_at_298_K_J_mol_K": 13.6, "ωB97M-V_reaction_free_energy_at_1_bar_kJ_mol": {"100 °C": -4.8, "200 °C": -6.4, "300 °C": -8.1, "400 °C": -9.8}, "paths": [{"whole_spin": "singlet", "tries": 128, "path": "The lowest found. A lower one may exist.", "stages": [{"saddle_between": "the reactants' complex and the products' complex, by descents on the potential, whose saddle is like this one", "imaginary_mode_cm-1": "161i", "enthalpy_over_the_free_reactants_at_298_K_kJ_mol": {"ωB97M-V": 43.2, "PW6B95-D3(BJ)": 42.1, "PBE0-D3(BJ)": 40.7, "r²SCAN-D4": 49.2, "range": "8.5 kJ/mol, 19% of their mean size", "signs": "agree"}, "of_which_zero_point_kJ_mol": 4.0, "entropy_at_298_K_J_mol_K": -170.5, "parting": ["Ta–Cl 2.49 Å, order 0.63", "Si–H 1.79 Å, order 0.31"], "forming": ["Ta–H 1.81 Å, order 0.58", "Si–Cl 2.43 Å, order 0.54"], "other_bonds_between_the_two": ["Ta–Si 3.29 Å, order 0.16"], "charge_on_the_first_reactants_atoms_e": -0.09, "structure_Å": "Ta 0.00 0.00 0.00; Cl -1.21 -1.91 -1.03; Cl 1.95 -1.12 -0.59; Cl 1.17 1.90 0.42; Cl -1.98 1.17 -0.12; Cl -0.36 -1.03 2.02; C 0.97 -0.12 -3.87; H 0.96 -0.30 -4.96; H 1.88 -0.60 -3.47; H 1.05 0.96 -3.69; Si -0.58 -0.86 -3.12; H -0.10 0.24 -1.80; C -2.11 0.13 -3.48; H -1.98 1.19 -3.22; H -2.31 0.05 -4.56; H -2.98 -0.26 -2.93; C -0.66 -2.57 -3.87; H -0.55 -2.48 -4.96; H -1.62 -3.08 -3.64; H 0.16 -3.20 -3.50"}], "lowest_complexes_found": [{"what": "the reactants' complex", "enthalpy_over_the_free_reactants_at_298_K_kJ_mol": {"ωB97M-V": -46.1, "PW6B95-D3(BJ)": -49.6, "PBE0-D3(BJ)": -49.2, "r²SCAN-D4": -43.7, "range": "5.9 kJ/mol, 13% of their mean size", "signs": "agree"}, "entropy_at_298_K_J_mol_K": -151.3, "parting": ["Ta–Cl 2.33 Å, order 1.10", "Si–H 1.52 Å, order 0.58"], "forming": ["Ta–H 1.98 Å, order 0.30", "Si–Cl 3.56 Å, order 0.00"], "other_bonds_between_the_two": ["Ta–Si 3.44 Å, order 0.12"], "charge_on_the_first_reactants_atoms_e": -0.15}]}], "rates": {"°C": [100, 200, 300, 400], "log10_rate_constant_cm3_per_molecule_and_s": {"ωB97M-V": [-21.4, -20.0, -19.1, -18.4], "PW6B95-D3(BJ)": [-21.3, -19.9, -19.0, -18.3], "PBE0-D3(BJ)": [-21.1, -19.8, -18.9, -18.2], "r²SCAN-D4": [-22.3, -20.7, -19.6, -18.9], "range": [1.2, 0.9, 0.7, 0.7]}, "ωB97M-V_log10_chance_per_collision": [-11.9, -10.5, -9.6, -9.0], "ωB97M-V_limited_at_300_°C_by": "a saddle", "ωB97M-V_tunnelling_factor_at_the_highest_saddle": [1.0, 1.0, 1.0, 1.0]}, "run_times": ["search over shapes, conformers and spins, with the learned potential OrbMol-v2, 4 runs (6 to 14 atoms): 17 to 29 s each on 4 vCPUs (AMD EPYC, Intel Xeon).", "ωB97X-D3(BJ) relaxations and vibrations, and single points in four functionals, in PySCF, 3 runs (6 to 14 atoms): 256 to 623 s each on 8 vCPUs (AMD EPYC, Intel Xeon).", "ωB97X-D3(BJ) relaxations and vibrations, and single points in four functionals, in PySCF (14 atoms): 213 s on 4 vCPUs (AMD EPYC).", "search for a reaction's path, with the learned potential OrbMol-v2, 2 runs (20 atoms): 653 to 784 s each on 16 vCPUs (AMD EPYC).", "ωB97X-D3(BJ) saddle search and vibrations, and single points in four functionals, in PySCF (20 atoms): 1,683 s on 16 vCPUs (AMD EPYC).", "ωB97X-D3(BJ) relaxation of a complex, its vibrations, and single points in four functionals, in PySCF (20 atoms): 2,012 s on 16 vCPUs (AMD EPYC).", "CCSD(T) in a triple-zeta basis, and MP2 in that and a quadruple-zeta one, in PySCF, 2 runs (6 to 14 atoms): 460 to 504 s each on 16 vCPUs (AMD EPYC).", "CCSD(T) in a triple-zeta basis, and MP2 in that and a quadruple-zeta one, in PySCF, 2 runs (6 to 14 atoms): 525 to 535 s each on 8 vCPUs (AMD EPYC, Intel Xeon)."]}